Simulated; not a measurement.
{"formula": "LaPt3S4", "space_group": "Pm-3n", "property": "orbital make-up of the electronic states", "method": {"name": "r²SCAN, with Löwdin's projections of the states", "program": "our DFT code", "known_error": "In our tests on 61 crystals, our DFT code and VASP agreed within 0.05 eV on a centre and 1 point on a share nine times in ten, but another choice of orbitals often changes a share by 10 to 60% of itself, and typically moves a centre by 0.1 eV, or by 0.3 for an early metal's d and 0.7 for a metal's p."}, "notes": ["Our DFT code projects the states on free atoms' orbitals, made orthogonal by Löwdin's method, and our own script averages over energy, so counts and shares are approximate.", "A shell's centre is the mean energy of the middle 80% of its filled states, over all its element's atoms, and its marks are the means around their 10% and 90% points. Its count includes its share of the bonds, so a formally empty shell has one too.", "Energies are from the Fermi level, and states are counted down to −12 eV, or −17 for La 5d and S 3p. A shell may have gaps between its marks, so its centre is a mean and needn't be a level. Weight in a distant band can pull a mark far out, and the centre too.", "Densities of states are of both spins, and are converged to about 5%, except beside narrow peaks and in dips. Those at the Fermi level are averaged over about 0.1 eV, so beside a steep edge they take in its tail.", "The rest of the states lies in shells that aren't named, such as most elements' outer s, or in no orbital, as between the atoms. Most metals' empty p shells aren't projected on, so their neighbours' counts and shares take in part of that weight.", "The d shell of La is wide enough to take in part of the neighbours' states, so its weight in the filled states and at the Fermi level can be too high.", "The f shell of La is empty in the free atom, so its count is mixed in from other states, and its weight in the filled states and at the Fermi level depends much on the projection.", "These states are calculated without spin–orbit coupling, which would split Pt 5d."], "values": {"filled_shells": {"La 5d": {"electrons_per_atom": 1.9, "centre_eV": null, "lower_mark_eV": null, "upper_mark_eV": -2.0}, "La 4f": {"electrons_per_atom": 0.3, "centre_eV": -2.76, "lower_mark_eV": -5.5, "upper_mark_eV": -0.8}, "Pt 5d": {"electrons_per_atom": 8.8, "centre_eV": -3.52, "lower_mark_eV": -6.5, "upper_mark_eV": -1.7}, "S 3p": {"electrons_per_atom": 4.4, "centre_eV": -5.0, "lower_mark_eV": -7.4, "upper_mark_eV": -1.9}}, "states_at_the_fermi_level_per_eV_per_atom": 0.45, "mean_states_per_eV_per_atom_in_ranges_from_the_fermi_level": {"−1.5 to 0 eV": 0.25, "−0.3 to 0 eV": 0.33, "0 to 0.3 eV": 0.26, "0 to 1.5 eV": 0.34}, "shares_at_the_fermi_level_percent": {"Pt 5d": 45, "S 3p": 27, "La 4f": 4, "La 5d": 3, "the rest": 21}, "states_at_the_fermi_level_per_eV_per_atom_of_its_element": {"La 5d": 0.11, "La 4f": 0.13, "Pt 5d": 0.54, "S 3p": 0.25}}, "structure": {"cell": {"a": 6.733}, "sites": [["La", "2a", 0, 0, 0], ["Pt", "6c", 0.25, 0, 0.5], ["S", "8e", 0.25, 0.25, 0.25]], "relaxed_in": "r²SCAN", "starting_structure": "a guess, made by putting other elements into another crystal's structure, and relaxing or resizing it with learned potentials"}, "ground_state": {"method": "r²SCAN", "program": "our DFT code", "energy_above_hull_meV_per_atom": 49, "magnetic_order": "none"}, "notes_on_the_results": {"notes": ["Part of La 5d lies far down, among the s bands, which pull its lower mark down to −14.4 eV, and can pull its centre too, which comes out at −5.65 eV, so neither is given as a value.", "Within 1.5 eV of the Fermi level the density of states, per eV and atom and averaged over about 0.1 eV, is highest (0.65) at −1.45 eV. Within 1.5 eV of the Fermi level it is lowest (0.023) at −0.85 eV."]}, "run_times": {"this_property": ["Our DFT code, r²SCAN single point with density of states (16 atoms, 6×6×6 k-mesh, 10×10×10 k-mesh for the density of states): 19 s on 16 vCPUs (AMD EPYC)."]}}